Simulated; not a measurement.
{"material": "amorphous Si₉₅Ta₅ oxide", "family": "silicate, aluminate and oxynitride glasses", "design": {"Al": 0, "Mg": 0, "Sr": 0, "La": 0, "Y": 0, "Sc": 0, "Ta": 5, "Ti": 0, "nitrogen": 0}, "nominal_atomic_percent": {"Si": 31.41, "Ta": 1.65, "O": 66.94}, "method": "One small cell of this glass, which a learned potential quenched from the melt. r²SCAN in the DFT code relaxed the atoms without spin, in a cell whose volume the potential had set, and HSE06 was run on the result. A gap lies between a cell's highest filled and lowest empty levels at Γ, so tail and defect states count. The formation energy is from the elements' crystals and O₂ and N₂ molecules, with no correction. The quench is many orders of magnitude faster than any real melt's, and the glass has no hydrogen or pores, so a deposited film may be denser or lighter. This composition may crystallise or unmix when it is really melted.", "check_against_measurements": "None of these values has been checked against measurements.", "atoms_in_the_cell": {"O": 55, "Si": 25, "Ta": 2}, "shows_crystalline_order": false, "formation_energy_ev_per_atom": -2.924, "r2scan_gap_ev": 4.99, "hse06_gap_ev": 6.221, "relaxation": {"converged": true, "steps": 6, "energy_change_ev": -0.101, "largest_force_left_ev_per_angstrom": 0.048}, "structure_from_the_learned_potential": {"cubic_cell_side_angstrom": 10.801, "positions_angstrom": {"O": [[10.093, 9.547, 0.679], [4.152, 3.513, 1.414], [7.442, 6.631, 2.055], [0.449, 2.846, 10.482], [7.528, 9.155, 1.23], [7.184, 5.15, 5.159], [1.615, 1.234, 8.904], [9.98, 1.27, 4.431], [8.983, 3.653, 4.109], [3.279, 6.104, 1.688], [6.096, 1.739, 0.891], [1.917, 7.296, 7.607], [8.138, 2.644, 10.151], [7.002, 4.902, 10.507], [10.749, 2.779, 2.278], [5.426, 5.249, 3.055], [9.185, 4.72, 8.97], [7.304, 0.298, 9.753], [8.56, 7.322, 4.329], [2.972, 4.313, 3.547], [4.912, 2.941, 9.755], [9.192, 10.013, 3.075], [8.614, 7.573, 6.819], [6.891, 6.272, 8.29], [0.711, 3.466, 4.64], [7.181, 8.863, 8.493], [2.462, 9.368, 9.183], [5.503, 7.785, 4.051], [5.034, 9.999, 5.366], [1.187, 4.858, 1.024], [2.066, 5.543, 5.651], [3.215, 7.949, 5.491], [0.199, 3.222, 7.869], [4.972, 10.183, 9.088], [0.207, 8.067, 9.478], [2.519, 3.788, 9.012], [6.646, 0.253, 7.207], [2.902, 2.922, 5.725], [8.97, 7.264, 0.082], [8.506, 0.824, 1.185], [9.51, 9.618, 5.527], [8.421, 3.212, 6.788], [4.637, 5.485, 9.365], [9.4, 4.431, 0.775], [6.229, 7.307, 10.642], [4.654, 3.722, 7.361], [5.335, 1.799, 5.537], [0.335, 7.58, 5.519], [5.796, 7.777, 6.548], [3.803, 1.204, 7.574], [3.605, 1.107, 0.093], [7.441, 0.341, 4.726], [9.719, 5.112, 6.321], [0.712, 7.374, 1.193], [2.365, 6.794, 10.14]], "Si": [[6.127, 0.385, 5.686], [1.212, 2.789, 9.062], [1.77, 7.882, 9.083], [7.527, 7.603, 0.77], [4.128, 4.035, 8.861], [0.052, 3.727, 0.969], [10.32, 2.752, 3.843], [4.799, 8.387, 5.403], [6.143, 5.996, 9.686], [9.638, 4.042, 7.585], [1.906, 6.292, 0.82], [8.829, 10.097, 1.529], [4.66, 2.335, 0.432], [9.513, 7.969, 5.51], [7.153, 7.622, 7.475], [2.16, 4.098, 4.904], [1.847, 7.114, 6.01], [7.474, 1.398, 0.092], [8.507, 4.293, 5.521], [6.51, 10.307, 8.626], [9.017, 10.755, 4.485], [10.399, 8.038, 0.173], [8.427, 4.209, 10.308], [4.186, 2.398, 6.523], [3.999, 4.809, 2.417]], "Ta": [[3.272, 0.28, 9.176], [6.808, 6.447, 3.784]]}}, "structure_relaxed_by_dft": {"cubic_cell_side_angstrom": 10.801, "positions_angstrom": {"O": [[10.088, 9.54, 0.723], [4.148, 3.514, 1.411], [7.456, 6.662, 2.038], [0.397, 2.895, 10.421], [7.5, 9.177, 1.159], [7.188, 5.109, 5.132], [1.643, 1.273, 8.924], [9.977, 1.243, 4.355], [8.991, 3.634, 4.066], [3.276, 6.109, 1.698], [6.085, 1.736, 0.889], [1.89, 7.271, 7.631], [8.158, 2.657, 10.189], [7.014, 4.91, 10.496], [10.75, 2.787, 2.239], [5.413, 5.253, 3.041], [9.171, 4.688, 8.923], [7.357, 0.337, 9.74], [8.528, 7.328, 4.38], [2.972, 4.304, 3.559], [4.895, 2.92, 9.753], [9.093, 9.954, 3.081], [8.646, 7.611, 6.872], [6.896, 6.282, 8.29], [0.703, 3.442, 4.626], [7.219, 8.868, 8.6], [2.473, 9.366, 9.181], [5.533, 7.719, 4.129], [5.027, 9.994, 5.316], [1.236, 4.838, 1.011], [2.037, 5.528, 5.656], [3.233, 7.924, 5.535], [0.224, 3.244, 7.808], [5.002, 10.252, 9.146], [0.216, 8.097, 9.502], [2.518, 3.809, 8.999], [6.632, 0.188, 7.197], [2.887, 2.907, 5.748], [8.952, 7.292, 0.056], [8.497, 0.835, 1.216], [9.507, 9.626, 5.519], [8.45, 3.168, 6.736], [4.644, 5.465, 9.361], [9.431, 4.491, 0.746], [6.194, 7.303, 10.636], [4.663, 3.701, 7.358], [5.33, 1.79, 5.547], [0.338, 7.589, 5.528], [5.826, 7.884, 6.62], [3.813, 1.179, 7.576], [3.59, 1.107, 0.117], [7.44, 0.367, 4.746], [9.707, 5.095, 6.279], [0.69, 7.344, 1.192], [2.375, 6.816, 10.159]], "Si": [[6.117, 0.37, 5.684], [1.207, 2.814, 9.029], [1.769, 7.892, 9.099], [7.507, 7.619, 0.737], [4.129, 4.017, 8.851], [0.059, 3.747, 0.942], [10.323, 2.73, 3.802], [4.815, 8.387, 5.444], [6.139, 5.994, 9.678], [9.639, 4.023, 7.537], [1.909, 6.295, 0.83], [8.799, 10.091, 1.529], [4.651, 2.329, 0.436], [9.507, 7.979, 5.53], [7.179, 7.67, 7.526], [2.15, 4.08, 4.916], [1.84, 7.1, 6.027], [7.474, 1.411, 0.111], [8.51, 4.254, 5.48], [6.533, 10.317, 8.656], [8.995, 10.747, 4.473], [10.392, 8.046, 0.188], [8.45, 4.223, 10.292], [4.182, 2.376, 6.536], [3.989, 4.804, 2.42]], "Ta": [[3.277, 0.281, 9.197], [6.825, 6.417, 3.766]]}}, "run_times": ["a learned potential's quench at 7 K/ps in LAMMPS, 4 melts to a run, 4 runs (399 to 400 atoms): 4,268 to 5,563 s each on 4 vCPUs (AMD EPYC).", "a learned potential's quench of 6 small cells in LAMMPS (82 atoms): 304 s on 4 vCPUs (AMD EPYC).", "r²SCAN relaxation, 6 runs (82 atoms): 24 to 51 s each on 16 vCPUs (AMD EPYC, Intel Xeon).", "r²SCAN single point, 6 runs (82 atoms): 5 to 14 s each on 16 vCPUs (AMD EPYC, Intel Xeon).", "HSE06 single point, 6 runs (82 atoms): 16 to 26 s each on 16 vCPUs (AMD EPYC)."]}